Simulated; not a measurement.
{"material": "I4/mcm Ba₃SiO₅(112) on Fm-3m PbS(110)", "family": "junctions of semiconductors and insulators", "design": {"substrate": "PbS", "film": "Ba3SiO5", "fit": 1}, "method": "One abrupt interface between two stoichiometric slabs in vacuum, at 0 K, with the film strained to the substrate. Indices are on the axes of each space group's standard setting. Each crystal was relaxed beforehand in r²SCAN+rVV10 in VASP. The learned potential PET-MAD ranked its faces and endings, and with D3 chose the arrangement, and but for magnetic metals and some other magnets set the film's thinning and inner displacements and each slab's far face, which DFT holds as they are. r²SCAN+rVV10 in our DFT code (PAW, 480 eV, dipole correction) relaxed up to 6 Å on each side of the interface, and the same atoms of each slab alone, for up to three pairs of endings. The values are those of the pair with the highest work of separation less the cost of its two cuts, which is the potential's less what the bare slabs gain in DFT. That pair's bare film is then compared, by its shape, with a table, made once beforehand, of the substrates that this library's calculations relaxed for the same cut of its face. Here the most like of them lies clearly above the lowest in a cell that tiles this one, of those with no more paired anions. So the film is also started from that lowest slab, strained to fit, and relaxed and run in the same way as the search's. It ends 0.12 J/m² lower, so the work of separation, the film's bare levels and the dipole are that film's. The field that carries the film's band edges to the interface in the joined cell is still fitted with the search's own film. Band edges are those of the unstrained bulk crystals in HSE06, plus any spin–orbit shift, lined up by the atoms' potentials in each slab's middle, and followed to the interface along any field there. The spin–orbit shifts of PbS are HSE06's own, on that build. They're how far the whole zone's edges move, against the mean potential, when the coupling is turned on. The spin–orbit shifts of Ba₃SiO₅ are from r²SCAN in VASP.", "check_against_measurements": {"summary": "The valence offsets were compared with published measurements on 103 pairs, whatever face was measured, and the conduction offsets on 40, many of them derived from measured gaps. They were 0.91 and 0.93 eV off (root mean square). Half of the valence offsets were within 0.38 eV, but 19 missed by over 1 eV, and the worst by 3.9 eV. Sorted afterwards, those with a face that is said to be made neutral by a partly filled plane, or with a warning of a field, did no better than predicting no change, and those with a gap of over 6 eV were about 1.2 eV off. The work and the dipole are unchecked. About a fifth of the library was added after this comparison: most of its magnets, ordered alloys and semimetals, every crystal of over 24 atoms, and those with Pr, Nd or a noble gas.", "properties": {"valence offset": {"bar": "missed, with a mean error in a change of 0.92 eV, against a bar of 0.35 and 1.76 for predicting no change", "least_change_taken_as_resolved": "0.95 eV"}, "conduction offset": {"bar": "missed, with a mean error in a change of 0.70 eV, against a bar of 0.35 and 1.42 for predicting no change", "least_change_taken_as_resolved": "0.95 eV"}}}, "known_limit": "Our DFT code often warns that a k-mesh, which is shifted off Γ, lacks the crystal's symmetry. For 107 bulk crystals with that warning, the HSE06 gaps were within 0.1 eV of VASP's. Its effect on the slabs is untested.", "warnings": ["Nothing tests how far the two crystals would react in time, or whether this interface could be grown. Other faces, endings or oxygen contents can give very different values."], "caution": "Some of these results are doubtful; see the notes after them.", "substrate": {"formula": "PbS", "space_group": "Fm-3m", "lattice_lengths_A": [5.944, 5.944, 5.944], "face": "(110)", "cells_in_the_ending": 1, "outer_planes_before_relaxing": "PbS, PbS at 2.1 Å", "on_the_relaxed_bare_face": "each element's outermost atom lies at a depth of 0.0 Å for Pb and 0.1 Å for S", "hse06_gap_eV": 0.3, "r2scan_rvv10_gap_without_spin_orbit_coupling_eV": 0.59, "spin_orbit_coupling_included": true, "bare_ionisation_energy_eV": 4.57, "bare_electron_affinity_eV": 4.27}, "film": {"formula": "Ba3SiO5", "space_group": "I4/mcm", "lattice_lengths_A": [7.252, 7.252, 11.241], "face": "(112)", "cells_in_the_ending": 1, "outer_planes_before_relaxing": "Ba₂O, BaO₂ at 1.3 Å, O at 1.6 Å, Si₂O₂ at 1.9 Å (the cut goes through a plane of Ba₄O₂, and leaves it partly filled, with Ba₂O)", "on_the_relaxed_bare_face": "each element's outermost atom lies at a depth of 0.0 Å for Ba, 0.1 Å for O and 1.6 Å for Si", "note": "The lattice lengths are the unstrained crystal's, and the bare levels the strained film's.", "hse06_gap_eV": 4.94, "r2scan_rvv10_gap_without_spin_orbit_coupling_eV": 3.93, "spin_orbit_coupling_included": true, "bare_ionisation_energy_eV": 3.27, "bare_electron_affinity_eV": -1.67}, "fit": "1 cell of Ba₃SiO₅(112) on 3 of PbS(110), with [11-1] along [1-1-2], in 75.0 Å² and 156 atoms; the film is strained by +0.4% and −4.3% in the plane and +1.3% along its normal", "values": {"valence_offset_eV": -1.41, "conduction_offset_eV": 3.23, "work_of_separation_J_per_m2": null, "shortest_distance_across_A": 2.15, "interface_dipole_eV": -2.71, "alignment": "straddling (type I), with the lower conduction edge in PbS and the higher valence edge in PbS"}, "standard_errors": {}, "definitions": {"valence_offset_eV": "The film's valence edge less the substrate's.", "conduction_offset_eV": "The film's conduction edge less the substrate's.", "work_of_separation_J_per_m2": "The energy to part the interface into two relaxed slabs, with the film still strained.", "shortest_distance_across_A": "The shortest distance between an atom of the substrate and one of the film.", "interface_dipole_eV": "How far joining raises the film's levels against the substrate's, from where a common vacuum level puts them."}, "search": ["PbS ends, before relaxing and in one cell of its face, in PbS, PbS at 2.1 Å", "Ba₃SiO₅ ends, before relaxing and in one cell of its face, in Ba₂O, BaO₂ at 1.3 Å, O at 1.6 Å, Si₂O₂ at 1.9 Å (the cut goes through a plane of Ba₄O₂, and leaves it partly filled, with Ba₂O)"], "other_endings": [], "bonding": "shortest distance across 2.15 Å (O–Pb, the film's atom first); contacts within 1.17 times their covalent radii and 0.7 Å of both atoms' shortest: O–Pb 2.7 per nm² at 2.15–2.42 Å, Ba–S 5.3 per nm² at 3.04–3.40 Å, Ba–Pb 1.3 per nm² at 3.79 Å", "structure": {"cell_A": [[4.203, 5.944, 0.0], [-8.407, 5.944, 0.0], [0.0, 0.0, 56.0]], "symbols": "Pb S Pb S Pb S Pb S Pb S Pb S Pb S Pb S Pb S Pb S Pb S Pb S Pb S Pb S Pb S Pb S Pb S Pb S Pb S Pb S Pb S Pb S Pb S Pb S Pb S Pb S Pb S Pb S Pb S Pb S Pb S Pb S Pb S Ba Ba O O O Ba O Si Si O O O Ba O O O Ba Ba Ba Ba O O O Ba O Si Si O O O Ba O O O Ba Ba Ba Ba O O O Ba O Si Si O O O Ba O O O Ba Ba Ba Ba O O O Ba O Si Si O O O Ba O O O Ba Ba Ba Ba O O O Ba O Si Si O O O Ba O O O Ba Ba", "substrate_atoms": 66, "positions_from_the_learned_potential_A": [[-4.2, 6.17, 7.06], [-4.21, 8.83, 7.14], [-2.1, 8.96, 8.98], [-2.1, 5.98, 8.91], [-4.2, 6.03, 11.28], [-4.2, 8.81, 11.31], [-2.1, 8.92, 13.31], [-2.1, 5.94, 13.31], [-4.2, 5.94, 15.41], [-4.2, 8.92, 15.41], [-2.1, 8.92, 17.51], [-2.1, 5.94, 17.51], [-4.2, 5.94, 19.61], [-4.2, 8.92, 19.61], [-2.1, 8.92, 21.71], [-2.1, 5.94, 21.71], [-4.27, 5.99, 23.79], [-4.31, 8.84, 23.76], [-2.22, 8.98, 25.88], [-2.09, 5.9, 26.04], [-4.28, 5.95, 27.72], [-4.17, 8.66, 27.85], [0.0, 0.22, 7.06], [-0.0, 2.88, 7.14], [2.1, 3.02, 8.98], [-6.3, 5.98, 8.91], [-0.0, 0.08, 11.28], [0.0, 2.87, 11.31], [2.1, 2.97, 13.31], [-6.3, 5.94, 13.31], [0.0, 0.0, 15.41], [-0.0, 2.97, 15.41], [-6.3, 8.92, 17.51], [-6.3, 5.94, 17.51], [0.0, 0.0, 19.61], [-0.0, 2.97, 19.61], [2.1, 2.97, 21.71], [-6.3, 5.94, 21.71], [0.03, 0.08, 23.73], [0.02, 2.87, 23.72], [2.11, 3.07, 26.1], [-6.27, 6.0, 25.95], [-0.14, 0.64, 28.87], [-0.08, 3.15, 28.23], [0.0, 6.17, 7.06], [-0.0, 8.83, 7.14], [-2.1, 3.02, 8.98], [2.1, 5.98, 8.91], [-0.0, 6.03, 11.28], [0.0, 8.81, 11.31], [-2.1, 2.97, 13.31], [2.1, 5.94, 13.31], [-0.0, 5.94, 15.41], [-4.2, 2.97, 15.41], [-2.1, 2.97, 17.51], [2.1, 5.94, 17.51], [-0.0, 5.94, 19.61], [-4.2, 2.97, 19.61], [-2.1, 2.97, 21.71], [2.1, 5.94, 21.71], [-0.06, 5.98, 23.69], [0.04, 8.8, 23.76], [-2.06, 2.89, 25.99], [2.18, 5.97, 26.75], [-0.16, 6.17, 28.12], [-0.08, 8.87, 27.58], [0.06, 8.23, 48.78], [-6.18, 7.15, 48.94], [-5.77, 4.35, 48.68], [-1.97, 3.2, 47.67], [0.16, 1.67, 47.84], [0.41, 4.43, 47.81], [1.88, 6.51, 47.67], [-1.33, 1.77, 47.22], [-5.51, 4.73, 47.13], [-5.63, 8.98, 47.46], [-1.18, 6.55, 47.47], [-4.66, 6.11, 47.01], [-3.17, 8.12, 46.89], [-4.75, 3.48, 46.4], [-6.92, 4.94, 46.33], [-1.23, 1.71, 45.58], [-6.7, 7.53, 45.27], [-2.53, 4.64, 45.37], [3.27, 4.95, 45.49], [0.21, 7.15, 45.29], [0.47, 4.32, 45.08], [-4.33, 8.71, 44.16], [-2.17, 7.2, 44.15], [-1.83, 9.97, 43.9], [-4.56, 6.08, 43.75], [-3.64, 7.4, 43.46], [0.58, 4.46, 43.44], [-3.63, 2.96, 43.45], [-7.84, 5.93, 43.45], [1.51, 5.75, 43.13], [-1.25, 1.86, 42.94], [1.25, 3.13, 42.76], [-0.9, 4.64, 42.77], [-3.55, 7.54, 41.83], [-0.56, 7.26, 41.53], [-4.8, 10.26, 41.53], [-3.26, 4.71, 41.53], [-6.31, 6.87, 41.53], [-1.81, 9.98, 41.23], [-2.4, 2.51, 40.31], [-0.25, 0.99, 40.29], [0.09, 3.77, 40.12], [1.54, 5.83, 39.93], [2.47, 7.12, 39.63], [-5.92, 4.19, 39.6], [-5.93, 8.63, 39.62], [-1.73, 5.66, 39.61], [-4.99, 5.48, 39.29], [-3.55, 7.54, 39.1], [-1.04, 8.81, 38.92], [-3.2, 10.32, 38.93], [-1.64, 1.33, 38.0], [-7.06, 6.99, 37.69], [-2.89, 4.05, 37.69], [2.85, 4.44, 37.69], [-0.19, 6.6, 37.69], [0.1, 3.77, 37.39], [-4.7, 8.18, 36.47], [-2.55, 6.66, 36.46], [-2.2, 9.45, 36.29], [-4.96, 5.56, 36.09], [-4.03, 6.85, 35.79], [0.21, 3.92, 35.76], [0.2, 8.36, 35.82], [-4.0, 11.35, 35.84], [1.12, 5.23, 35.47], [-1.61, 1.34, 35.31], [0.89, 2.6, 35.08], [-1.26, 4.11, 35.07], [-3.91, 7.0, 34.15], [-0.95, 6.7, 33.77], [-5.12, 9.72, 33.93], [-3.67, 4.18, 33.97], [-6.69, 6.36, 33.75], [-2.18, 9.58, 33.67], [1.36, 7.83, 32.7], [3.51, 6.39, 32.87], [-0.29, 3.24, 32.42], [1.25, 5.2, 32.14], [2.13, 6.54, 32.04], [-2.15, 9.57, 32.01], [-6.3, 8.15, 31.89], [-2.23, 4.93, 31.93], [-5.36, 4.84, 31.58], [-3.84, 6.92, 31.35], [-1.48, 8.16, 31.54], [-3.68, 9.67, 31.5], [2.43, 6.9, 30.44], [-3.47, 3.22, 30.52], [2.54, 3.83, 30.23]], "relaxed_positions_A": [[-4.2, 6.17, 7.06], [-4.21, 8.83, 7.14], [-2.1, 8.96, 8.98], [-2.1, 5.98, 8.91], [-4.2, 6.03, 11.28], [-4.2, 8.81, 11.31], [-2.1, 8.92, 13.31], [-2.1, 5.94, 13.31], [-4.2, 5.94, 15.41], [-4.2, 8.92, 15.41], [-2.1, 8.92, 17.51], [-2.1, 5.94, 17.51], [-4.2, 5.94, 19.61], [-4.2, 8.92, 19.61], [-2.1, 8.92, 21.71], [-2.1, 5.94, 21.71], [-4.24, 5.93, 23.73], [-4.25, 8.93, 23.71], [-2.23, 8.99, 25.89], [-2.15, 5.91, 25.95], [-4.3, 5.92, 27.69], [-4.18, 8.66, 27.97], [0.0, 0.22, 7.06], [-0.0, 2.88, 7.14], [2.1, 3.02, 8.98], [-6.3, 5.98, 8.91], [-0.0, 0.08, 11.28], [0.0, 2.87, 11.31], [2.1, 2.97, 13.31], [-6.3, 5.94, 13.31], [0.0, 0.0, 15.41], [0.0, 2.97, 15.41], [-6.3, 8.92, 17.51], [-6.3, 5.94, 17.51], [0.0, 0.0, 19.61], [0.0, 2.97, 19.61], [2.1, 2.97, 21.71], [-6.3, 5.94, 21.71], [-0.03, 0.01, 23.76], [0.02, 2.93, 23.74], [2.05, 2.98, 26.08], [-6.24, 5.94, 25.92], [0.92, 1.23, 29.94], [0.16, 3.21, 28.18], [0.0, 6.17, 7.06], [-0.0, 8.83, 7.14], [-2.1, 3.02, 8.98], [2.1, 5.98, 8.91], [-0.0, 6.03, 11.28], [0.0, 8.81, 11.31], [-2.1, 2.97, 13.31], [2.1, 5.94, 13.31], [0.0, 5.94, 15.41], [-4.2, 2.97, 15.41], [-2.1, 2.97, 17.51], [2.1, 5.94, 17.51], [0.0, 5.94, 19.61], [-4.2, 2.97, 19.61], [-2.1, 2.97, 21.71], [2.1, 5.94, 21.71], [0.03, 5.95, 23.77], [0.05, 8.89, 23.79], [-2.0, 2.85, 26.0], [1.92, 5.92, 26.1], [-0.18, 6.11, 27.83], [-0.05, 8.88, 27.6], [0.17, 8.83, 48.77], [-6.07, 7.75, 48.94], [-5.66, 4.95, 48.68], [-1.86, 3.8, 47.67], [0.27, 2.27, 47.84], [0.52, 5.03, 47.81], [1.99, 7.12, 47.67], [-1.22, 2.38, 47.22], [-5.4, 5.33, 47.13], [-5.52, 9.58, 47.46], [-1.07, 7.15, 47.46], [-4.56, 6.71, 47.01], [-3.06, 8.73, 46.89], [-4.64, 4.08, 46.39], [-6.81, 5.54, 46.33], [-1.12, 2.31, 45.58], [-6.59, 8.13, 45.27], [-2.42, 5.24, 45.37], [3.37, 5.55, 45.48], [0.32, 7.75, 45.28], [0.58, 4.92, 45.08], [-4.23, 9.31, 44.15], [-2.07, 7.8, 44.15], [-1.72, 10.57, 43.9], [-4.45, 6.68, 43.75], [-3.54, 8.0, 43.46], [0.69, 5.06, 43.43], [-3.52, 3.56, 43.45], [-7.73, 6.53, 43.45], [1.62, 6.35, 43.13], [-1.14, 2.46, 42.94], [1.36, 3.73, 42.75], [-0.79, 5.24, 42.76], [-3.44, 8.14, 41.83], [-0.45, 7.86, 41.53], [-4.69, 10.86, 41.53], [-3.15, 5.31, 41.53], [-6.2, 7.47, 41.53], [-1.7, 10.58, 41.23], [-2.3, 3.11, 40.31], [-0.15, 1.59, 40.29], [0.2, 4.37, 40.12], [1.64, 6.43, 39.93], [2.58, 7.72, 39.62], [-5.81, 4.79, 39.6], [-5.82, 9.23, 39.61], [-1.62, 6.26, 39.61], [-4.88, 6.08, 39.29], [-3.44, 8.14, 39.1], [-0.93, 9.41, 38.92], [-3.09, 10.92, 38.93], [-1.53, 1.93, 37.99], [-6.95, 7.59, 37.69], [-2.78, 4.65, 37.69], [2.96, 5.04, 37.69], [-0.08, 7.2, 37.69], [0.2, 4.37, 37.39], [-4.59, 8.78, 36.47], [-2.44, 7.26, 36.46], [-2.09, 10.05, 36.28], [-4.85, 6.16, 36.09], [-3.92, 7.45, 35.78], [0.32, 4.55, 35.75], [0.26, 8.97, 35.76], [-3.87, 11.96, 35.82], [1.22, 5.87, 35.48], [-1.5, 1.99, 35.34], [1.02, 3.25, 35.04], [-1.16, 4.74, 35.05], [-3.79, 7.6, 34.15], [-0.88, 7.32, 33.87], [-4.98, 10.37, 33.98], [-3.59, 4.76, 33.89], [-6.53, 7.01, 33.81], [-2.15, 10.29, 33.68], [1.44, 8.28, 32.76], [3.68, 6.98, 33.05], [-0.23, 3.9, 32.33], [1.58, 5.65, 32.12], [2.35, 7.07, 32.13], [-2.15, 10.17, 32.03], [-6.5, 8.53, 31.29], [-2.19, 5.41, 31.79], [-5.4, 5.45, 31.51], [-3.67, 7.44, 31.1], [-1.44, 8.74, 31.65], [-3.7, 10.18, 31.51], [2.82, 7.49, 30.62], [-3.45, 3.54, 30.47], [2.71, 4.64, 29.88]], "largest_force_eV_per_A": 0.056}, "notes_on_the_results": {"warnings": ["Spin–orbit coupling may close or invert PbS's gap, so its edges may be out by a few tenths of an eV.", "Ba₃SiO₅'s bare levels, and so the dipole, are those of its partly filled plane, and may be far from a real surface's. So may the line-up, where the crystals hardly bond.", "The joined cell has rearranged, moving an atom of Pb in PbS by 2.5 Å, and another search could end elsewhere.", "The crystals have begun to react or mix, and the values include that. These atoms have lost at least half of their shortest bonds to their own crystal, and are bonded to the other: 1 Pb of PbS (from S to O).", "Alone, the slab of Ba₃SiO₅ has rearranged, moving an atom of Ba by 3.1 Å. Its bare levels are that slab's, and the work is measured against it.", "The joined cell is the search's own, and wasn't started again from the lower bare film, so it may not be the lowest. A lower one would have a higher work, and could have another line-up and dipole.", "The comparison with measurements had each search's own bare slabs and joined cell, so it doesn't test a work that is found this way.", "The comparison with measurements had no search of the whole zone, and took every spin–orbit shift from r²SCAN, so it doesn't test how the edges of PbS are found here."], "why_null": "Values of work_of_separation_J_per_m2 that aren't known to be sound are left out."}, "run_times": ["structure search with the learned potential PET-MAD and D3 (156 atoms): 347 s on 16 vCPUs (AMD EPYC).", "r²SCAN+rVV10 potentials and edges of a bulk crystal in our DFT code, 2 runs (2 to 18 atoms): 5 to 9 s each on 16 vCPUs (AMD EPYC).", "HSE06 band edges of a bulk crystal in our DFT code, 2 runs (2 to 18 atoms): 8 to 22 s each on 16 vCPUs (AMD EPYC, Intel Xeon).", "r²SCAN+rVV10 relaxation of a slab in our DFT code, 3 runs (66 to 156 atoms): 39 to 1,946 s each on 16 vCPUs (AMD EPYC, Intel Xeon).", "r²SCAN+rVV10 single point of a slab in our DFT code, 3 runs (66 to 156 atoms): 57 to 415 s each on 16 vCPUs (Intel Xeon).", "r²SCAN+rVV10 relaxation of the film that starts from the table's slab in our DFT code (90 atoms): 386 s on 16 vCPUs (Intel Xeon).", "r²SCAN+rVV10 single point of the film that starts from the table's slab in our DFT code (90 atoms): 74 s on 16 vCPUs (Intel Xeon).", "HSE06 band edges of PbS, at listed points and over the zone, in our DFT code (2 atoms): 9 s on 16 vCPUs (AMD EPYC).", "HSE06 band edges of PbS over the zone, without and with spin–orbit coupling, each started from r²SCAN, in our DFT code (2 atoms): 54 s on 16 vCPUs (Intel Xeon).", "HSE06 band edges of Ba₃SiO₅, at listed points and over the zone, in our DFT code (18 atoms): 20 s on 16 vCPUs (AMD EPYC)."]}